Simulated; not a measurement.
{"film": "amorphous In–Ga–Zn oxide (In:Ga:Zn = 4:1:1)", "defect": "an added H₂ molecule", "series": "H₂ molecules in amorphous In–Ga–Zn oxide (In:Ga:Zn = 4:1:1), from site to site", "method": "Plane-wave PAW DFT in our DFT code, at the one k-point (¼, ¼, ¼) and at the film's own fixed lattice. r²SCAN found the structures, with the middle of a smooth cutoff at 330 eV in the searches and then at 540 eV. HSE06, DD-PBE0 and HISS are single points at those structures, at 510 eV. DD-PBE0 has 1/ε∞ = 0.257 of exact exchange, by the film's calculated ε∞, and HISS is a double range-separated hybrid. An even number of electrons was relaxed without spin, and then tested for a lower magnetic state in r²SCAN, but in the hybrids only at saddles with a narrow gap. \"HSE06, relaxed\" is no single point, but has each structure converged again in HSE06. At each charge DFT relaxed starting structures about the site, and for a full shell that stayed there a learned potential proposed more. The lowest form at the site was taken, which needn't be the lowest in the cell. Where hops were searched, it then settled, step by step, into any lower minimum that it reaches with its electrons kept, either over less than 0.2 eV or, if that minimum is no hop away, by a way no higher than its lowest hop. Values are for the settled form unless they say otherwise. Only intact H₂ was searched, and a split pair may lie lower. Its turning is treated as a harmonic vibration, which is crude in a wide void. A hop moves an O or H by over 1.5 Å to another site, or changes what an H is bonded to. It keeps any trapped electrons at every minimum and saddle on its way, and in r²SCAN has a barrier back of at least 0.15 eV. Its barrier is r²SCAN's highest saddle over the start, with no zero-point energy or correction for images. Where it has several, those within 0.1 eV of that one were tested too, and some lower ones, as where its prefactor is large. Its rate adds the waiting time over any of them that lengthens the wait by a quarter or more in some method. An untested one may still be the slowest. A rate is along that one way, and counts no time in any minimum but the start. A hop's end may fall further. A single hop may be undone, so these aren't the activation energies of diffusion. Climbing-image nudged elastic bands (NEBs) ran towards the likeliest neighbouring minima. A saddle was sought at each hump, and any that converged was relaxed down both sides, until saddles, or NEBs with no hump, joined the two ends, or a few rounds had run. The lowest hops found are given, with each sort of end in turn. Rates are from harmonic transition-state theory with quantum modes and no thermal expansion, times Skodje and Truhlar's tunnelling factor for a parabolic barrier. A prefactor is one saddle's rate divided by exp(−barrier/kT), so it includes the zero-point energy, which the barrier leaves out. Every method's rate has r²SCAN's prefactor, in which any other mode within 15 cm⁻¹ of zero counts as 15. The modes are the whole cell's, at the lower cutoff. Structures and charges are r²SCAN's. In, Ga and Zn count as bonded to O within 2.65, 2.35 and 2.5 Å, and to H within 2.45, 2.2 and 2.25. A bond to O is broken or made if it passes that by 0.15 Å on both sides. Coordinates are in Å from the O, the vacant site, the H or the middle of two H.", "film's_making": "The film is modelled by 7 cubic, periodic and stoichiometric cells of 174 atoms, with no surface and no hydrogen of their own. A learned potential cooled each from a melt, at 10 K/ps from 1,900 to 700 K, at no pressure. 1 more of this film's cells was dropped for beginning to crystallise. r²SCAN relaxed the cells to zero pressure, though a cube keeps a shear stress of about 1 GPa, and aged them: it put a vacancy (neutral, and +2) or a proton at each O, or a hydride beside each metal atom, relaxed, undid that and relaxed again, and kept any form that was over 0.04 eV lower with no O–O or metal–metal bond. A wider search can still find lower ones. A sputtered or ALD film isn't made so, and its structure may differ.", "known_errors": "At 34 sites r²SCAN's search was repeated with twice the effort and another seed. Of their 50 lowest barriers, 37 stayed within 0.05 eV. The rest moved by a median of 24%, and three several-fold, mostly as the defect began in another form. At the full cutoff and with opposite finite differences, 12 hops' r²SCAN prefactors moved by 0.08 of a decade (root mean square; 20%), but the harmonic approximation itself wasn't tested. Converged again in cells eight times as large, in r²SCAN at the lower cutoff, 61 barriers moved by 0.10 eV (root mean square; 12% of their mean), and most where the defect rearranges the film widely. Nine more had saddles whose filled level lay over r²SCAN's conduction edge or within 0.3 eV of it, and at least four of those ionised. Even with their electrons kept at the defect, the nine fell by 25% on average (17% in HSE06 at those structures), and two by over 75%. At the same structures, 31 r²SCAN barriers differed in VASP by 0.05 eV (root mean square; 6%). Against the RPA at the same structures, 36 barriers of defects with H were on average 12% lower in r²SCAN, and 7 to 8% in HSE06 and DD-PBE0, while HISS's scattered by 12%. For 24 of bare vacancies, the root mean square difference was 5% in HSE06 and DD-PBE0, 10% in r²SCAN and 14% in HISS.", "lab_check": "We found no measured barrier or rate that is known to be this defect's, so these values are unchecked. Models of films' anneals and transistors' drift that were built on like calculations have missed their tests against measurements.", "cell": {"atoms": "In48 Ga12 Zn12 O102", "side_Å": 13.17, "film's_density_g/cm³": 6.37}, "site": "cell 6, site 121, an O that was chosen beside its cell's widest void", "charges": [{"charge": "0", "start": {"hydrogen_is": "H₂", "hydrogen": [{"nearest_O_Å": 2.55, "other_H_Å": 0.75, "Bader_charge_e": -0.04}, {"nearest_O_Å": 2.444, "other_H_Å": 0.75, "Bader_charge_e": 0.02}]}, "search": "33 relaxations at neighbouring places, 23 NEBs and 25 saddles", "hops": [{"hop": "from H₂ to one H on metal and a hydroxyl", "saddles_on_the_way": 1, "H_moves_Å": [1.16, 2.19], "film's_change": {"furthest_move": "O by 0.96 Å", "move_over_0.5_Å": "5 O, 2 In and 1 Ga", "bonds_broken": "6 In–O and 1 Ga–O", "bonds_made": "2 In–O and 1 Ga–O"}, "saddle": {"its_unstable_mode_moves_most": "H", "hydrogen": [{"nearest_O_Å": 2.281, "its_metals": "In at 2.01 Å (4 O)", "other_H_Å": 0.887, "Bader_charge_e": -0.31}, {"nearest_O_Å": 1.4, "next_O_Å": 2.87, "between_those_O_Å": 2.78, "nearest_O's_metals": "In at 2.04 Å (4 O), In at 2.21 Å (5 O), In at 2.22 Å (6 O)", "its_metals": "In at 2.28 Å (4 O)", "other_H_Å": 0.887, "Bader_charge_e": 0.32}], "atoms_within_3.5_Å_of_the_moving_H_xyz": "H 0.00 0.00 0.00; H -0.32 0.64 0.52; O 0.31 -1.11 -0.80; In -0.64 -0.52 2.12; In -1.51 -2.00 -0.57; O 0.52 -2.24 1.73; O 2.16 0.76 1.94; O 1.44 2.70 -0.53; O -2.35 -1.56 1.32; In 1.29 -0.80 -2.77; In 1.48 -2.85 -0.10; O 2.65 0.54 -1.82; O 0.22 1.12 -3.14; Ga 1.54 2.06 -2.21", "imaginary_wavenumber_cm⁻¹": 660}, "end": {"hydrogen_is": "one H on metal and a hydroxyl", "hydrogen": [{"nearest_O_Å": 2.391, "its_metals": "In at 1.74 Å (4 O)", "other_H_Å": 1.637, "Bader_charge_e": -0.37}, {"nearest_O_Å": 0.973, "next_O_Å": 2.69, "between_those_O_Å": 2.69, "nearest_O's_metals": "In at 2.15 Å (5 O), In at 2.25 Å (6 O), In at 2.30 Å (5 O)", "other_H_Å": 1.637, "Bader_charge_e": 0.58}]}, "end_over_the_start_eV": {"r²SCAN": -0.2, "HSE06": -0.4, "DD-PBE0": -0.42, "HISS": -0.58, "HSE06, relaxed": -0.36}, "barrier_eV": {"r²SCAN": 0.42, "HSE06": 0.36, "DD-PBE0": 0.36, "HISS": 0.37, "HSE06, relaxed": 0.39}, "barrier's_range_across_methods": {"eV": 0.06, "percent_of_their_mean": 15}, "zero-point_change_eV": 0.0, "rates": {"100 °C": {"prefactor_THz": 2.7, "log10_of_the_rate_per_second": {"r²SCAN": 6.8, "HSE06": 7.6, "DD-PBE0": 7.5, "HISS": 7.5, "HSE06, relaxed": 7.2}, "range_in_decades": 0.8, "H's_rate_over_D's": 2.0}, "250 °C": {"prefactor_THz": 1.8, "log10_of_the_rate_per_second": {"r²SCAN": 8.2, "HSE06": 8.8, "DD-PBE0": 8.8, "HISS": 8.7, "HSE06, relaxed": 8.5}, "range_in_decades": 0.6, "H's_rate_over_D's": 2.0}, "400 °C": {"prefactor_THz": 1.4, "log10_of_the_rate_per_second": {"r²SCAN": 9.0, "HSE06": 9.4, "DD-PBE0": 9.4, "HISS": 9.4, "HSE06, relaxed": 9.2}, "range_in_decades": 0.4, "H's_rate_over_D's": 1.9}}}, {"hop": "from H₂ to one H on metal and a hydroxyl", "saddles_on_the_way": 1, "H_moves_Å": [1.34, 2.16], "film's_change": {"furthest_move": "O by 0.48 Å", "bonds_broken": "1 In–O"}, "saddle": {"its_unstable_mode_moves_most": "H", "hydrogen": [{"nearest_O_Å": 2.316, "its_metals": "In at 1.99 Å (4 O)", "other_H_Å": 0.877, "Bader_charge_e": -0.3}, {"nearest_O_Å": 1.439, "next_O_Å": 2.67, "between_those_O_Å": 3.24, "nearest_O's_metals": "In at 2.10 Å (6 O), In at 2.14 Å (5 O), In at 2.34 Å (6 O)", "its_metals": "In at 2.26 Å (4 O)", "other_H_Å": 0.877, "Bader_charge_e": 0.32}], "atoms_within_3.5_Å_of_the_moving_H_xyz": "H 0.00 0.00 0.00; H -0.80 -0.07 -0.35; O 1.31 0.09 0.58; In -1.50 -1.38 0.98; O -1.48 0.33 2.20; O 0.62 1.95 -1.72; O -0.41 -2.00 -1.83; In 2.35 1.15 -0.90; In 0.81 0.53 2.83; In 2.14 -1.82 1.09; O -0.03 -2.94 0.81; O -1.23 2.97 0.08; O 1.18 -1.52 2.87; O 1.88 -0.22 -2.94", "imaginary_wavenumber_cm⁻¹": 576}, "end": {"hydrogen_is": "one H on metal and a hydroxyl", "hydrogen": [{"nearest_O_Å": 2.461, "its_metals": "In at 1.76 Å (4 O)", "other_H_Å": 1.783, "Bader_charge_e": -0.37}, {"nearest_O_Å": 0.98, "next_O_Å": 2.52, "between_those_O_Å": 2.9, "nearest_O's_metals": "In at 2.14 Å (6 O), In at 2.20 Å (5 O), In at 2.63 Å (6 O)", "other_H_Å": 1.783, "Bader_charge_e": 0.59}]}, "end_over_the_start_eV": {"r²SCAN": -0.09, "HSE06": -0.29, "DD-PBE0": -0.31, "HISS": -0.43}, "barrier_eV": {"r²SCAN": 0.45, "HSE06": 0.36, "DD-PBE0": 0.36, "HISS": 0.31, "HSE06, relaxed": 0.39}, "barrier's_range_across_methods": {"eV": 0.14, "percent_of_their_mean": 38}, "zero-point_change_eV": 0.04, "rates": {"100 °C": {"prefactor_THz": 0.2, "log10_of_the_rate_per_second": {"r²SCAN": 5.2, "HSE06": 6.4, "DD-PBE0": 6.5, "HISS": 7.2, "HSE06, relaxed": 6.1}, "range_in_decades": 1.9, "H's_rate_over_D's": 1.8}, "250 °C": {"prefactor_THz": 0.17, "log10_of_the_rate_per_second": {"r²SCAN": 6.9, "HSE06": 7.7, "DD-PBE0": 7.8, "HISS": 8.3, "HSE06, relaxed": 7.5}, "range_in_decades": 1.4, "H's_rate_over_D's": 1.8}, "400 °C": {"prefactor_THz": 0.14, "log10_of_the_rate_per_second": {"r²SCAN": 7.8, "HSE06": 8.4, "DD-PBE0": 8.5, "HISS": 8.8, "HSE06, relaxed": 8.2}, "range_in_decades": 1.1, "H's_rate_over_D's": 1.8}}, "notes": ["At the end, relaxing in HSE06 led to another structure, with a move of 1.3 Å, so that has no value."]}, {"hop": "H₂ moves to another place", "saddles_on_the_way": 1, "H_moves_Å": [4.66, 4.93], "film's_change": {"furthest_move": "O by 0.14 Å"}, "saddle": {"its_unstable_mode_moves_most": "H", "hydrogen": [{"nearest_O_Å": 1.892, "other_H_Å": 0.74, "Bader_charge_e": 0.03}, {"nearest_O_Å": 2.041, "other_H_Å": 0.74, "Bader_charge_e": -0.06}], "atoms_within_3.5_Å_of_the_moving_H_xyz": "H 0.00 0.00 0.00; H 0.51 0.53 0.05; O -1.56 -0.37 1.00; O -1.15 0.78 -2.08; O 2.05 -0.67 1.27; Ga 0.64 0.99 -2.23; In -2.36 1.10 -0.34; O 1.57 1.95 -0.96; Ga 2.73 -0.08 -0.34; O 1.92 -0.42 -2.08; In 0.49 -1.70 2.28; In -1.93 -2.24 0.06; O -0.78 -2.45 -1.70; O -1.13 2.82 0.88; In 0.93 3.27 0.54", "imaginary_wavenumber_cm⁻¹": 273}, "end": {"hydrogen_is": "H₂", "hydrogen": [{"nearest_O_Å": 1.963, "other_H_Å": 0.743, "Bader_charge_e": 0.04}, {"nearest_O_Å": 2.169, "other_H_Å": 0.743, "Bader_charge_e": -0.07}]}, "end_over_the_start_eV": {"r²SCAN": 0.63, "HSE06": 0.58, "DD-PBE0": 0.58, "HISS": 0.54, "HSE06, relaxed": 0.57}, "barrier_eV": {"r²SCAN": 0.99, "HSE06": 0.93, "DD-PBE0": 0.93, "HISS": 0.89, "HSE06, relaxed": 0.91}, "barrier's_range_across_methods": {"eV": 0.11, "percent_of_their_mean": 11}, "zero-point_change_eV": 0.05, "rates": {"100 °C": {"prefactor_THz": 1.4, "log10_of_the_rate_per_second": {"r²SCAN": -1.3, "HSE06": -0.4, "DD-PBE0": -0.4, "HISS": 0.2, "HSE06, relaxed": -0.2}, "range_in_decades": 1.4, "H's_rate_over_D's": 1.1}, "250 °C": {"prefactor_THz": 1.9, "log10_of_the_rate_per_second": {"r²SCAN": 2.7, "HSE06": 3.3, "DD-PBE0": 3.4, "HISS": 3.7, "HSE06, relaxed": 3.5}, "range_in_decades": 1.0, "H's_rate_over_D's": 1.2}, "400 °C": {"prefactor_THz": 2.3, "log10_of_the_rate_per_second": {"r²SCAN": 4.9, "HSE06": 5.4, "DD-PBE0": 5.4, "HISS": 5.7, "HSE06, relaxed": 5.5}, "range_in_decades": 0.8, "H's_rate_over_D's": 1.3}}}]}], "note_on_the_runs": "A run of rough relaxations has up to four, with the time of all and the steps of the longest.", "run_times": ["rough r²SCAN relaxations of a search, in our DFT code, 9 runs (176 atoms): 127 to 532 s each on 8 vCPUs (AMD EPYC).", "rough r²SCAN bands, with their saddles and descents, in our DFT code, 23 runs (176 atoms): 223 to 2,067 s each on 8 vCPUs (AMD EPYC, Intel Xeon).", "r²SCAN saddle search and single point, in our DFT code, 3 runs (176 atoms): 293 to 375 s each on 8 vCPUs (AMD EPYC).", "single points in HSE06, DD-PBE0, HISS, with the search for lower states, in our DFT code, 6 runs (176 atoms): 40 to 55 s each on one H200.", "HSE06 saddle search and single point, in our DFT code, 3 runs (176 atoms): 32 to 43 s each on one H200.", "r²SCAN relaxation and single point, in our DFT code, 3 runs (176 atoms): 305 to 333 s each on 8 vCPUs (AMD EPYC).", "HSE06 relaxation and single point, in our DFT code, 3 runs (176 atoms): 24 to 42 s each on one H200.", "the whole cell's rough r²SCAN force constants, by finite differences, in our DFT code, 4 runs (176 atoms): 212 to 262 s each on one H200."]}